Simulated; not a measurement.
{"material": "Pm-3m ScAl₃(100) on Fm-3m Mg₂Sn(111)", "family": "metals on semiconductors and insulators", "design": {"substrate": "Mg2Sn", "film": "ScAl3", "fit": 1}, "method": "One abrupt interface between two stoichiometric slabs in vacuum, at 0 K, with the film strained to the substrate. Indices are on the axes of each space group's standard setting. Each crystal was relaxed beforehand in r²SCAN+rVV10 in VASP. The learned potential PET-MAD ranked its faces and endings, and with D3 chose the arrangement, and but for magnetic metals and some other magnets set the film's thinning and inner displacements and each slab's far face, which DFT holds as they are. r²SCAN+rVV10 in our DFT code (PAW, 480 eV, dipole correction) relaxed up to 6 Å on each side of the interface, and the same atoms of each slab alone, for up to three pairs of endings. The values are those of the pair with the highest work of separation less the cost of its two cuts, which is the potential's less what the bare slabs gain in DFT. Band edges are those of the unstrained bulk crystals in HSE06, plus any spin–orbit shift from r²SCAN in VASP, lined up by the atoms' potentials in each slab's middle, and followed to the interface along any field there.", "check_against_measurements": {"summary": "The barriers were compared with published measurements on 249 pairs, whatever face was measured and with a pair's two barriers related by its measured gap, and were 0.45 eV off for electrons and 0.53 for holes (root mean square), with the largest misses on wide gaps. Their differences between two substrates under one metal beat predicting none, though for electrons only narrowly without the gaps of over 5 eV, but those between two metals on one substrate didn't: they were 0.44 eV off against 0.38, though 70% of those measured at 0.2 eV or more had the right sign. The works were compared with those of 62 pairs, mostly from liquid drops on ceramics or glass and then raised by 28% (the median by which the solid metals' calculated surface energies exceed their liquids' measured surface tensions), and were 0.76 J/m² too high on average, most of all on nitrides, SiC and diamond, and their differences were worse than predicting none (1.04 against 0.54 J/m²). The dipole is unchecked. Where two metals' barriers were calculated to differ by 0.65 eV or more, the measured difference was typically a third of that, so a ranking of metals is the calculation's, and may not hold in real contacts. The 25 electron barriers that were calculated at 0.6 eV or less, with 1.5 eV or more for holes, were 0.5 eV too low on average. About a fifth of the library was added after this comparison: most of its magnets, ordered alloys and semimetals, every crystal of over 24 atoms, and those with Pr, Nd or a noble gas. Eleven electron barriers with those metals, seven of them Cr's, were then 0.77 eV off, or 0.43 without Cr on BN, which was 2.2 eV too low. Three more were stopped unfinished.", "properties": {"electron barrier": {"bar": "missed, with an error in a change of substrate of 0.63 eV, against a bar of 0.40 and 1.31 for predicting no change", "least_change_taken_as_resolved": "0.65 eV"}, "hole barrier": {"bar": "missed, with an error in a change of substrate of 0.80 eV, against a bar of 0.40 and 1.71 for predicting no change", "least_change_taken_as_resolved": "0.8 eV"}}, "failed": {"a barrier's change between two metals on one substrate": "an error of 0.44 eV, against a bar of 0.40 and 0.38 for predicting no change", "work of separation": "an error in a change of 1.04 J/m², against a bar of 0.45 and 0.54 for predicting no change"}}, "known_limit": "Against measurements of liquid metals on crystals with a gap, this method's works of separation did worse than predicting no change. They are those of ideal, clean faces, and can be many times the measured ones, above all on diamond, SiC and nitrides. Our DFT code often warns that a k-mesh, which is shifted off Γ, lacks the crystal's symmetry. For 107 bulk crystals with that warning, the HSE06 gaps were within 0.1 eV of VASP's. Its effect on the slabs is untested.", "warnings": ["Nothing tests how far the two crystals would react in time, or whether this interface could be grown. Other faces, endings or oxygen contents can give very different values."], "caution": "Some of these results are doubtful; see the notes after them.", "substrate": {"formula": "Mg2Sn", "space_group": "Fm-3m", "lattice_lengths_A": [6.737, 6.737, 6.737], "face": "(111)", "cells_in_the_ending": 1, "outer_planes_before_relaxing": "Mg, Sn at 1.0 Å, Mg at 1.9 Å", "on_the_relaxed_bare_face": "each element's outermost atom lies at a depth of 0.0 Å for Mg and 0.6 Å for Sn", "hse06_gap_eV": 0.04, "r2scan_rvv10_gap_without_spin_orbit_coupling_eV": 0.2, "spin_orbit_coupling_included": true, "bare_ionisation_energy_eV": 3.21, "bare_electron_affinity_eV": 3.17}, "film": {"formula": "ScAl3", "space_group": "Pm-3m", "lattice_lengths_A": [4.079, 4.079, 4.079], "face": "(100)", "cells_in_the_ending": 1, "outer_planes_before_relaxing": "ScAl, Al₂ at 2.0 Å", "on_the_relaxed_bare_face": "each element's outermost atom lies at a depth of 0.0 Å for Sc and 0.1 Å for Al", "note": "The lattice lengths are the unstrained crystal's, and the bare levels the strained film's.", "bare_work_function_eV": 3.71}, "fit": "6 cells of ScAl₃(100) on 5 of Mg₂Sn(111), with [001] along [1-21], in 98.3 Å² and 162 atoms; the film is strained by +1.1% and −2.7% in the plane and +0.8% along its normal", "values": {"electron_barrier_eV": 0.04, "hole_barrier_eV": -0.0, "work_of_separation_J_per_m2": 1.3, "shortest_distance_across_A": 2.7, "interface_dipole_eV": 0.49}, "standard_errors": {}, "definitions": {"electron_barrier_eV": "The substrate's conduction edge less the Fermi level.", "hole_barrier_eV": "The Fermi level less the substrate's valence edge.", "work_of_separation_J_per_m2": "The energy to part the interface into two relaxed slabs, with the film still strained.", "shortest_distance_across_A": "The shortest distance between an atom of the substrate and one of the film.", "interface_dipole_eV": "How far joining raises the film's levels against the substrate's, from where a common vacuum level puts them."}, "search": ["the learned potential PET-MAD, with D3's dispersion, relaxed 32 placings of 2 pairs of endings, and has a work of separation of 1.32 J/m² for this one", "Mg₂Sn ends, before relaxing and in one cell of its face, in Mg, Sn at 1.0 Å, Mg at 1.9 Å", "ScAl₃ ends, before relaxing and in one cell of its face, in ScAl, Al₂ at 2.0 Å"], "other_endings": ["in the same DFT with ScAl₃ ending in Al₂, ScAl at 2.0 Å, which ranks 0.25 J/m² behind: electron barrier 0.03 eV, hole barrier 0.01 eV, dipole +1.18 eV and work of separation 1.10 J/m², with a bare work function of 4.38 eV for ScAl₃ and Al–Mg nearest across (its joined cell's furthest atom, of Al, moved 0.25 Å)"], "bonding": "shortest distance across 2.70 Å (Al–Mg, the film's atom first); contacts within 1.17 times their covalent radii and 0.7 Å of both atoms' shortest: Al–Mg 5.1 per nm² at 2.70–3.04 Å, Sc–Mg 8.1 per nm² at 3.01–3.31 Å, Sc–Sn 5.1 per nm² at 3.16–3.33 Å", "structure": {"cell_A": [[0.0, 8.252, 0.0], [-11.91, -4.126, 0.0], [0.0, 0.0, 48.0]], "symbols": "Mg Sn Mg Mg Sn Mg Mg Sn Mg Mg Sn Mg Mg Sn Mg Mg Sn Mg Mg Sn Mg Mg Sn Mg Mg Sn Mg Mg Sn Mg Mg Sn Mg Mg Sn Mg Mg Sn Mg Mg Sn Mg Mg Sn Mg Mg Sn Mg Mg Sn Mg Mg Sn Mg Mg Sn Mg Mg Sn Mg Mg Sn Mg Mg Sn Mg Mg Sn Mg Mg Sn Mg Mg Sn Mg Mg Sn Mg Mg Sn Mg Mg Sn Mg Mg Sn Mg Mg Sn Mg Al Al Sc Al Al Al Sc Al Al Al Sc Al Al Al Sc Al Al Al Sc Al Al Al Sc Al Al Al Sc Al Al Al Sc Al Al Al Sc Al Al Al Sc Al Al Al Sc Al Al Al Sc Al Al Al Sc Al Al Al Sc Al Al Al Sc Al Al Al Sc Al Al Al Sc Al Al Al Sc Al", "substrate_atoms": 90, "positions_from_the_learned_potential_A": [[-9.53, -0.0, 7.17], [-7.15, 1.37, 7.82], [-9.53, 2.75, 8.91], [-7.14, 1.37, 10.79], [-9.53, 2.75, 11.8], [-9.53, 0.0, 12.77], [-9.53, 2.75, 14.72], [-9.53, 0.0, 15.69], [-7.15, 1.38, 16.66], [-9.53, 0.0, 18.61], [-7.15, 1.38, 19.58], [-9.53, 2.75, 20.55], [-7.15, 1.38, 22.5], [-9.53, 2.75, 23.47], [-9.53, 0.0, 24.49], [-9.54, 2.76, 26.33], [-9.52, 0.04, 27.59], [-7.15, 1.6, 28.17], [-4.76, -0.0, 7.17], [-2.38, 1.37, 7.82], [-4.76, 2.75, 8.91], [-2.38, 1.37, 10.79], [-4.76, 2.75, 11.8], [-4.76, 0.0, 12.77], [-4.76, 2.75, 14.72], [-4.76, 0.0, 15.69], [-2.38, 1.38, 16.66], [-4.76, 0.0, 18.61], [-2.38, 1.38, 19.58], [-4.76, 2.75, 20.55], [-2.38, 1.38, 22.5], [-4.76, 2.75, 23.47], [-4.76, 0.0, 24.49], [-4.75, 2.76, 26.34], [-4.77, 0.04, 27.57], [-2.28, 1.49, 28.16], [-7.14, 4.13, 7.17], [-4.76, 5.5, 7.82], [-7.14, -1.38, 8.91], [-4.76, 5.5, 10.79], [-7.15, -1.38, 11.8], [-7.15, 4.13, 12.77], [-7.15, -1.38, 14.72], [-7.15, 4.13, 15.69], [-4.76, 5.5, 16.66], [-7.15, 4.13, 18.61], [-4.76, 5.5, 19.58], [-7.15, -1.38, 20.55], [-4.76, 5.5, 22.5], [-7.15, -1.38, 23.47], [-7.15, 4.12, 24.38], [-7.15, -1.31, 26.37], [-7.15, 4.18, 27.21], [-4.84, 5.49, 28.16], [-11.91, 4.13, 7.17], [-9.53, -2.75, 7.82], [-11.91, -1.38, 8.91], [-9.53, -2.75, 10.79], [-11.91, -1.38, 11.8], [0.0, 0.0, 12.77], [-11.91, -1.38, 14.72], [0.0, 0.0, 15.69], [-9.53, -2.75, 16.66], [0.0, 0.0, 18.61], [-9.53, -2.75, 19.58], [-11.91, -1.38, 20.55], [-9.53, -2.75, 22.5], [-0.0, 2.75, 23.47], [-11.9, 4.13, 24.42], [-11.88, -1.32, 26.36], [-11.87, -4.09, 27.28], [-9.47, -2.77, 28.16], [-2.38, 4.13, 7.17], [-0.0, 5.5, 7.82], [-2.38, 6.87, 8.91], [-11.91, 1.37, 10.79], [-2.38, 6.88, 11.8], [-2.38, 4.13, 12.77], [-2.38, 6.88, 14.72], [-2.38, 4.13, 15.69], [-0.0, 5.5, 16.66], [-2.38, 4.13, 18.61], [0.0, 5.5, 19.58], [-2.38, 6.88, 20.55], [0.0, 5.5, 22.5], [-2.38, 6.88, 23.47], [-2.4, 4.13, 24.43], [-2.41, 6.93, 26.36], [-2.42, 4.17, 27.3], [-0.1, 5.63, 28.16], [-11.16, 1.65, 40.82], [-1.24, 3.72, 40.83], [-11.16, -0.41, 38.7], [-1.24, 5.78, 38.76], [-11.16, 1.65, 36.67], [-1.23, 3.72, 36.67], [-11.15, -0.41, 34.61], [-1.23, 5.78, 34.62], [-11.13, 1.67, 32.53], [-1.23, 3.73, 32.54], [-11.12, -0.45, 30.43], [-1.19, 5.78, 30.71], [-11.16, -2.47, 40.82], [-1.24, -0.41, 40.83], [-11.16, 3.72, 38.7], [-1.24, 1.65, 38.76], [-11.16, -2.47, 36.67], [-1.23, -0.41, 36.67], [-11.16, 3.71, 34.62], [-1.25, 1.65, 34.62], [-11.19, -2.48, 32.58], [-1.24, -0.4, 32.54], [-11.2, 3.77, 30.38], [-1.29, 1.65, 30.73], [-3.22, 5.78, 40.82], [-5.21, 3.72, 40.83], [-3.22, 3.72, 38.7], [-5.21, 5.78, 38.76], [-3.22, 5.78, 36.67], [-5.2, 3.72, 36.67], [-3.22, 3.71, 34.62], [-5.21, 5.78, 34.61], [-3.2, 5.78, 32.57], [-5.21, 3.69, 32.52], [-3.18, 3.76, 30.39], [-5.18, 5.76, 30.82], [-3.22, 1.65, 40.82], [-5.21, -0.41, 40.83], [-3.22, -0.41, 38.7], [-5.21, 1.65, 38.76], [-3.22, 1.65, 36.67], [-5.2, -0.41, 36.67], [-3.23, -0.41, 34.61], [-5.22, 1.66, 34.61], [-3.26, 1.66, 32.54], [-5.23, -0.36, 32.51], [-3.26, -0.45, 30.43], [-5.23, 1.69, 30.51], [-7.19, -2.47, 40.82], [-9.18, 3.72, 40.83], [-7.19, 3.72, 38.7], [-9.18, -2.47, 38.76], [-7.19, -2.47, 36.67], [-9.17, 3.72, 36.67], [-7.19, 3.71, 34.62], [-9.18, -2.47, 34.61], [-7.19, -2.47, 32.58], [-9.17, 3.69, 32.52], [-7.19, 3.82, 30.34], [-9.2, -2.49, 30.82], [-7.19, 1.65, 40.82], [-9.18, -0.41, 40.83], [-7.19, -0.41, 38.7], [-9.18, 1.65, 38.76], [-7.19, 1.65, 36.67], [-9.17, -0.41, 36.67], [-7.19, -0.4, 34.6], [-9.17, 1.66, 34.61], [-7.2, 1.67, 32.48], [-9.16, -0.35, 32.51], [-7.2, -0.49, 30.34], [-9.16, 1.69, 30.5]], "relaxed_positions_A": [[-9.53, -0.0, 7.17], [-7.15, 1.37, 7.82], [-9.53, 2.75, 8.91], [-7.14, 1.37, 10.79], [-9.53, 2.75, 11.8], [-9.53, 0.0, 12.77], [-9.53, 2.75, 14.72], [-9.53, 0.0, 15.69], [-7.15, 1.38, 16.66], [-9.53, 0.0, 18.61], [-7.15, 1.38, 19.58], [-9.53, 2.75, 20.55], [-7.15, 1.38, 22.5], [-9.53, 2.75, 23.47], [-9.53, -0.01, 24.49], [-9.53, 2.75, 26.34], [-9.53, 0.03, 27.56], [-7.15, 1.59, 28.2], [-4.76, -0.0, 7.17], [-2.38, 1.37, 7.82], [-4.76, 2.75, 8.91], [-2.38, 1.37, 10.79], [-4.76, 2.75, 11.8], [-4.76, 0.0, 12.77], [-4.76, 2.75, 14.72], [-4.76, 0.0, 15.69], [-2.38, 1.38, 16.66], [-4.76, 0.0, 18.61], [-2.38, 1.38, 19.58], [-4.76, 2.75, 20.55], [-2.38, 1.38, 22.5], [-4.76, 2.75, 23.47], [-4.76, -0.01, 24.49], [-4.76, 2.76, 26.34], [-4.77, 0.04, 27.56], [-2.3, 1.49, 28.18], [-7.14, 4.13, 7.17], [-4.76, 5.5, 7.82], [-7.14, -1.38, 8.91], [-4.76, 5.5, 10.79], [-7.15, -1.38, 11.8], [-7.15, 4.13, 12.77], [-7.15, -1.38, 14.72], [-7.15, 4.13, 15.69], [-4.76, 5.5, 16.66], [-7.15, 4.13, 18.61], [-4.76, 5.5, 19.58], [-7.15, -1.38, 20.55], [-4.76, 5.5, 22.5], [-7.15, -1.38, 23.47], [-7.15, 4.12, 24.39], [-7.15, -1.31, 26.38], [-7.15, 4.18, 27.24], [-4.83, 5.49, 28.17], [-11.91, 4.13, 7.17], [-9.53, -2.75, 7.82], [-11.91, -1.38, 8.91], [-9.53, -2.75, 10.79], [-11.91, -1.38, 11.8], [0.0, 0.0, 12.77], [-11.91, -1.38, 14.72], [0.0, 0.0, 15.69], [-9.53, -2.75, 16.66], [0.0, 0.0, 18.61], [-9.53, -2.75, 19.58], [-11.91, -1.38, 20.55], [-9.53, -2.75, 22.5], [0.0, 2.75, 23.47], [-11.9, 4.12, 24.43], [-11.88, -1.33, 26.36], [-11.89, -4.08, 27.33], [-9.48, -2.77, 28.17], [-2.38, 4.13, 7.17], [-0.0, 5.5, 7.82], [-2.38, 6.87, 8.91], [-11.91, 1.37, 10.79], [-2.38, 6.88, 11.8], [-2.38, 4.13, 12.77], [-2.38, 6.88, 14.72], [-2.38, 4.13, 15.69], [0.0, 5.5, 16.66], [-2.38, 4.13, 18.61], [0.0, 5.5, 19.58], [-2.38, 6.88, 20.55], [0.0, 5.5, 22.5], [-2.38, 6.88, 23.47], [-2.39, 4.12, 24.44], [-2.41, 6.92, 26.36], [-2.4, 4.17, 27.35], [-0.07, 5.63, 28.18], [-11.16, 1.66, 40.86], [-1.24, 3.73, 40.87], [-11.16, -0.4, 38.75], [-1.24, 5.79, 38.81], [-11.17, 1.66, 36.71], [-1.24, 3.73, 36.71], [-11.16, -0.4, 34.64], [-1.23, 5.79, 34.65], [-11.13, 1.67, 32.56], [-1.23, 3.73, 32.57], [-11.13, -0.44, 30.44], [-1.2, 5.79, 30.74], [-11.16, -2.46, 40.86], [-1.24, -0.4, 40.87], [-11.16, 3.72, 38.75], [-1.24, 1.66, 38.81], [-11.17, -2.46, 36.71], [-1.24, -0.4, 36.71], [-11.16, 3.73, 34.66], [-1.25, 1.66, 34.66], [-11.18, -2.48, 32.6], [-1.24, -0.4, 32.58], [-11.21, 3.76, 30.4], [-1.28, 1.66, 30.77], [-3.22, 5.79, 40.86], [-5.21, 3.73, 40.87], [-3.22, 3.72, 38.75], [-5.21, 5.79, 38.81], [-3.23, 5.79, 36.71], [-5.21, 3.73, 36.71], [-3.22, 3.73, 34.66], [-5.21, 5.78, 34.65], [-3.2, 5.78, 32.6], [-5.21, 3.69, 32.57], [-3.18, 3.75, 30.42], [-5.19, 5.76, 30.84], [-3.22, 1.66, 40.86], [-5.21, -0.4, 40.87], [-3.22, -0.4, 38.75], [-5.21, 1.66, 38.81], [-3.23, 1.66, 36.71], [-5.21, -0.4, 36.71], [-3.23, -0.4, 34.64], [-5.22, 1.67, 34.64], [-3.26, 1.67, 32.57], [-5.23, -0.36, 32.55], [-3.26, -0.44, 30.45], [-5.23, 1.7, 30.56], [-7.19, -2.46, 40.86], [-9.18, 3.73, 40.87], [-7.19, 3.72, 38.75], [-9.18, -2.46, 38.81], [-7.2, -2.46, 36.71], [-9.18, 3.73, 36.71], [-7.19, 3.73, 34.67], [-9.18, -2.47, 34.65], [-7.19, -2.47, 32.6], [-9.17, 3.69, 32.57], [-7.19, 3.8, 30.38], [-9.2, -2.49, 30.84], [-7.19, 1.66, 40.86], [-9.18, -0.4, 40.87], [-7.19, -0.4, 38.75], [-9.18, 1.66, 38.81], [-7.2, 1.66, 36.71], [-9.18, -0.4, 36.71], [-7.19, -0.4, 34.63], [-9.17, 1.67, 34.64], [-7.2, 1.68, 32.53], [-9.16, -0.35, 32.54], [-7.19, -0.47, 30.39], [-9.16, 1.7, 30.52]], "largest_force_eV_per_A": 0.027}, "notes_on_the_results": {"warnings": ["r²SCAN all but closes Mg₂Sn's gap, so its edges are less sure.", "A negative barrier's size isn't reliable, since the edges were corrected after the charge had settled, and the k-mesh misses the band's extremum. It means that there is little or no barrier, and that the other is about the gap."]}, "run_times": ["structure search with the learned potential PET-MAD and D3 (162 atoms): 180 s on 16 vCPUs (AMD EPYC).", "r²SCAN+rVV10 potentials and edges of a bulk crystal in our DFT code (3 atoms): 4 s on 16 vCPUs (AMD EPYC).", "HSE06 band edges of a bulk crystal in our DFT code (3 atoms): 6 s on 16 vCPUs (AMD EPYC).", "r²SCAN+rVV10 relaxation of a slab in our DFT code, 5 runs (72 to 162 atoms): 31 to 373 s each on 16 vCPUs (Intel Xeon).", "r²SCAN+rVV10 single point of a slab in our DFT code, 5 runs (72 to 162 atoms): 19 to 541 s each on 16 vCPUs (AMD EPYC, Intel Xeon)."]}